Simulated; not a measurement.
{"what": "One Ar atom of 25 eV hits α-quartz SiO₂(0001) with 9.7 geminal silanols per nm², after adding 2.8 HCl per nm², along the normal, as an ion from a plasma would", "aimed_at": "point 1 of an evenly scattered sequence", "series": "Other records change one of the energy, the projectile, the angle, the aim and the surface.", "method": "Born–Oppenheimer dynamics on r²SCAN forces from plane-wave PAW DFT in VASP, at a cutoff of 400 eV, with the PAW files Si_GW, O_GW_new, H_GW, Cl_h and Ar_GW, the Γ point, Gaussian smearing of 0.08 eV and no dipole correction. Our script moved the atoms by velocity Verlet, with a varying time step. The slab was relaxed in r²SCAN, to forces of 0.04 eV/Å, and starts at rest, with no thermal or zero-point motion. The Ar arrives as a neutral atom with 25 eV far from the surface, and stands for an ion that has been neutralised on its way in. The atoms at the slab's back are on weak springs, with friction and a mass of at least 16 daltons, so that they take up the shock as a deep solid would. Atoms over 4.8 Å to the side of the first contact have a weaker friction, which takes up what would have spread sideways, unless the projectile has touched them or they're off their sites. Spin-polarised states are tried as atoms come loose. They're also tried every 70 steps while a bond is broken. If a trial's state is lower, and the atom or group that gains the moment is loose, that gets the difference back as motion, having been pulled back by too high a state. Otherwise the difference is lost. Whatever comes clear of the slab is taken out of the cell, and its energy is corrected for the rest of its way by calculating it and the slab apart. The run ends 60 fs after the last atom had 1 eV or was on its way out, or at a limit of time or steps. It goes on for up to 510 fs after the hardest collision while a halogen, or a projectile heavier than He, is driven in and most of the energy is potential, since it may then rebound. If a bond has changed, an atom other than H is over 2 Å from its place, or the slab has gained or lost an atom, it's then relaxed with its back held, which is a sudden quench.", "surface": "The slab was cut from the bulk crystal, with five planes of Si. Its lowest layers are held at the bulk's places, and their cut bonds are capped with OH. Its top was annealed with the learned potential PET-MAD-S 1.6, and r²SCAN+rVV10 then chose among several forms. The modified layer is the lowest of 5,634 structures that a search on learned potentials tried, of which r²SCAN+rVV10 in our DFT code relaxed and ranked the best. It needn't be the form that a plasma leaves. The cell is Si₃₅Cl₄O₈₄H₃₂, over 144 Å², and 11.6 Å thick. Here only 49 atoms count as its back, and the rest are free. Before the impact, as judged by distance, 0 of the cell's 4 Cl atoms are already bonded to the host, and these molecules or ions lie loose on it: 4 HCl.", "known_errors": "This is one trajectory, and no yield or mean. The first collision changes smoothly with the aim and the energy, but what leaves and what damage stays can change wholly with a shift of a few tenths of an Å, as a real surface's vibrations would bring. The surface is undamaged, where one under a plasma is soon disordered. The electrons stay in their ground state, so an ion's neutralisation energy and any heating of the electrons are left out. Along the part of its path that lies no more than 1 Å outside the slab, Lindhard and Scharff's formula puts the projectile's loss to them at 1.6 eV (6% of its energy), which is only a rough guide for so slow an atom, and ignores the slab's gap, which should lessen it. The usual cells' sizes and frictions were tested with the learned potential NEP89 and a ZBL repulsion, on 780 impacts of Ar at 25 to 75 eV on 13 surfaces, against cells of about 800 to 1,500 atoms, which for the amorphous ones were wider but no deeper. The projectile's fate was the same in 97%, and the energy that it kept differed by a mean 0.4% of the impact's. Where either cell lost an atom off its top, both lost as many in about 70%. The counts of broken bonds differed by 28% of their mean. This sort of impact hasn't been checked against measurements.", "doubts": ["Some of these results are doubtful; see the notes after them."], "depths": "Depths count down from the host's top, which is the highest atom of its own elements in the slab at rest, outside any loose molecule, and are negative above that. Bonds are judged by distance.", "first_atoms_near_the_line_of_flight_in_r²SCAN": [{"atom": "Cl", "depth_Å": -2.12, "off_the_line_by_Å": 1.88, "bonded_to": "1 H", "its_shortest_bond_Å": 1.32, "Bader_charge_e": -0.43}, {"atom": "H", "depth_Å": -0.64, "off_the_line_by_Å": 0.48, "bonded_to": "1 O", "its_shortest_bond_Å": 0.99, "Bader_charge_e": 0.69}, {"atom": "O", "depth_Å": 0.13, "off_the_line_by_Å": 0.41, "bonded_to": "1 Si and 1 H", "its_shortest_bond_Å": 0.99, "Bader_charge_e": -1.49}, {"atom": "H", "depth_Å": 0.35, "off_the_line_by_Å": 1.49, "bonded_to": "1 O", "its_shortest_bond_Å": 1.01, "Bader_charge_e": 0.74}], "outcome_in_r²SCAN": "The Ar is reflected, and keeps 0.79 eV (3.2% of its energy). Knocked off the top: HCl (loose before the impact) and HCl (loose before the impact). Once relaxed, atoms of the slab that have moved by over 1 Å: 1 Cl and 3 H (the deepest began 0.7 Å above the host's top). The furthest move is 2.19 Å. Bonds between its remaining atoms that are broken: none. New ones: none.", "the_trajectory_in_r²SCAN": {"fs": 463, "steps": 335, "the_projectile's_greatest_depth_Å": -0.06, "its_closest_approaches_Å": {"Cl": 2.13, "H": 1.82, "O": 1.74, "Si": 2.88}, "what_came_clear": [{"what": "HCl (loose before the impact)", "through": "the top", "clear_after_fs": 171, "from_depths_Å": [-2.2, -1.2], "kinetic_energy_far_away_eV": 0.43, "degrees_from_the_normal": 60, "cost_of_the_rest_of_its_way_when_taken_out_eV": 0.05, "kinetic_energy_of_spinning_and_vibrating_then_eV": 0.05}, {"what": "HCl (loose before the impact)", "through": "the top", "clear_after_fs": 171, "from_depths_Å": [-2.1, -1.0], "kinetic_energy_far_away_eV": 1.52, "degrees_from_the_normal": 52, "cost_of_the_rest_of_its_way_when_taken_out_eV": 0.02, "kinetic_energy_of_spinning_and_vibrating_then_eV": 0.35}, {"what": "Ar", "through": "the top", "clear_after_fs": 352, "kinetic_energy_far_away_eV": 0.79, "degrees_from_the_normal": 33, "turned_by_degrees": 147, "cost_of_the_rest_of_its_way_when_taken_out_eV": 0.03}], "greatest_kinetic_energy_of_one_of_the_slab's_atoms_eV": {"Si": {"in_the_trajectory": 1.44, "from_a_head-on_collision_of_two_free_atoms": 24.24}, "O": {"in_the_trajectory": 7.5, "from_a_head-on_collision_of_two_free_atoms": 20.42}, "H": {"in_the_trajectory": 0.75, "from_a_head-on_collision_of_two_free_atoms": 2.4}, "Cl": {"in_the_trajectory": 2.37, "from_a_head-on_collision_of_two_free_atoms": 24.91}}, "where_the_energy_is_at_the_end_eV": {"the_motion_of_all_that_left": 3.14, "the_motion_of_all_that_stayed": 4.51, "potential_energy": 5.04, "taken_up_by_friction": 13.46, "lost_by_the_total's_error": -1.14}, "some_steps": {"columns": ["fs", "the projectile's depth, Å", "its kinetic energy, eV", "its nearest atom, Å", "the slab's kinetic energy, eV", "the potential energy, eV"], "rows": [[1.2, -5.31, 25.01, "Cl 3.71", 0.0, -0.01], [7.1, -4.66, 24.95, "Cl 3.17", 0.0, 0.03], [13.0, -4.01, 24.57, "Cl 2.68", 0.01, 0.39], [19.0, -3.37, 23.18, "Cl 2.30", 0.1, 1.68], [25.1, -2.75, 21.0, "Cl 2.13", 0.76, 3.19], [31.5, -2.13, 19.42, "H 1.85", 2.28, 3.21], [39.0, -1.48, 13.66, "O 1.78", 4.64, 6.6], [41.3, -1.31, 10.87, "O 1.74", 6.3, 7.74], [87.5, -0.18, 1.71, "H 2.27", 9.54, 13.61], [157.7, -0.21, 0.92, "H 2.32", 9.17, 13.5], [232.4, -1.15, 0.76, "H 2.79", 7.92, 9.69], [324.6, -2.7, 0.82, "H 3.51", 7.07, 6.65], [365.9, null, null, null, 5.62, 6.66], [446.7, null, null, null, 4.61, 5.36]]}}, "the_hardest_collision": {"about": "The step with the greatest force on the projectile, before anything had left. Its potential energy counts from the slab at rest and the projectile far away, and is a single point in each method on r²SCAN's structures.", "fs": 41.3, "depth_Å": -1.31, "nearest_atom": "O", "distance_Å": 1.74, "r²SCAN_force_eV_per_Å": 19.3, "the_projectile's_kinetic_energy_eV": 10.87, "potential_energy_eV": {"r²SCAN": 7.74, "r²SCAN+rVV10": 7.58, "PBEsol": 7.48, "RPBE": 8.4}, "the_methods'_spread": "0.92 eV, which is 4% of the impact's energy"}, "afterwards": {"about": "The slab was relaxed in r²SCAN to forces of 0.06 eV/Å, which can leave a few tenths of an eV of strain. The lasting energy is that of this slab, and of each atom or group that was taken out, relaxed and at rest, over the untouched slab's and the free projectile's. The other methods' are single points on r²SCAN's structures.", "lasting_energy_eV (negative is downhill)": {"r²SCAN": 0.56, "r²SCAN+rVV10": 0.77, "PBEsol": 0.89, "RPBE": -0.01}, "methods_on_its_sign": "too near zero to tell", "starting_places_with_no_like_atom_within_1_Å": "3 Cl and 5 H", "the_furthest_moves_of_over_1_Å": ["H from 2.41 -2.66 1.09 to 4.52 -3.00 1.57", "Cl from 3.18 -2.93 2.14 to 4.14 -4.06 2.19", "H from 4.62 -2.20 0.72 to 3.80 -1.99 -0.29", "H from 3.68 2.64 0.68 to 2.94 2.73 -0.16"]}, "tests": [{"test": "The whole impact again in r²SCAN, with time steps half as long", "outcome": "The Ar is reflected, and keeps 0.89 eV (3.6% of its energy). Knocked off the top: HCl (loose before the impact) and HCl (loose before the impact). Once relaxed, atoms of the slab that have moved by over 1 Å: 1 Cl and 4 H (the deepest began 0.6 Å above the host's top). The furthest move is 2.93 Å. Bonds between its remaining atoms that are broken: none. New ones: none.", "the_projectile's_greatest_depth_Å": -0.06, "the_fastest_recoil_eV": 7.52}], "starting_structure": {"about": "36 atoms at and beneath the first contact, relaxed in r²SCAN. All places are in Cartesian Å, with x and y from the aim, and z from the host's top. The line of flight crosses x = y = 0 at z = 4.12.", "cell": [[6.439, 11.153, 0.0], [-12.878, 0.0, 0.0], [0.0, 0.0, 25.6]], "r²SCAN_gap_on_these_k-points_eV": 6.39, "atoms": ["Cl 2.25 2.14 2.24", "Cl 3.18 -2.93 2.14", "Cl -1.52 -1.11 2.12", "H 1.50 2.31 1.17", "H 2.41 -2.66 1.09", "H -2.28 -0.96 1.04", "H 3.68 2.64 0.68", "H -0.99 4.39 0.65", "H -0.11 -0.47 0.64", "O -0.49 4.73 -0.13", "O 0.39 -0.11 -0.13", "O -4.50 1.38 -0.27", "O -3.53 -3.47 -0.31", "O 0.72 2.39 -0.33", "H 0.42 1.43 -0.35", "O 1.60 -2.46 -0.36", "H 1.21 -3.38 -0.42", "O -3.00 -0.86 -0.51", "H -3.39 -1.78 -0.52", "Si 0.21 3.67 -1.16", "Si 1.12 -1.14 -1.17", "Si -3.56 0.47 -1.25", "O -2.26 1.34 -1.66", "O -1.31 -3.44 -1.75", "O 2.42 -0.39 -1.77", "O 1.51 4.42 -1.78", "O -0.80 3.34 -2.39", "O 3.86 1.68 -2.39", "O 0.13 -1.42 -2.42", "Si -1.80 2.21 -2.95", "Si 2.84 0.59 -2.99", "Si -0.87 -2.54 -3.01", "O 1.52 1.31 -3.61", "O -2.20 -1.87 -3.65", "O -1.04 1.30 -4.05", "Si 0.40 1.10 -4.77"]}, "notes_on_the_results": {"doubts": ["The total energy rose by up to 1.14 eV (5% of the impact's energy)."]}, "run_times": ["r²SCAN relaxation in VASP (155 atoms): 2,540 s on 32 vCPUs (Intel Xeon).", "single points of a free atom or molecule in VASP, in several spin states (r²SCAN), 5 runs (1 to 2 atoms): 32 to 113 s each on 16 vCPUs (AMD EPYC).", "a leg of a r²SCAN trajectory in VASP, 9 runs (156 atoms): 2,293 to 8,154 s each on 32 vCPUs (AMD EPYC, Intel Xeon).", "single points in VASP (r²SCAN, r²SCAN+rVV10, PBEsol, RPBE), 3 runs (151 to 156 atoms): 315 to 495 s each on 32 vCPUs (Intel Xeon).", "single points of a free atom or molecule in VASP, in several spin states (r²SCAN, r²SCAN+rVV10, PBEsol, RPBE), 3 runs (1 to 2 atoms): 54 to 97 s each on 16 vCPUs (AMD EPYC).", "r²SCAN relaxation in VASP, after an impact, 3 runs (151 atoms): 462 to 14,823 s each on 32 vCPUs (AMD EPYC, Intel Xeon).", "r²SCAN relaxation in VASP, after an impact, 2 runs (2 atoms): 46 to 56 s each on 4 vCPUs (AMD EPYC).", "r²SCAN single point in VASP, with Bader's charges by critic2 (155 atoms): 207 s on 32 vCPUs (AMD EPYC)."]}